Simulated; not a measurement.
{"reaction": "Ir(C2H4)(acac) + HCl → IrH(C2H4)(acac)Cl", "what": "Oxidative addition in the gas: the metal inserts into the Cl–H bond of HCl.", "abbreviations": {"acac": "acetylacetonate, C5H7O2"}, "about": "One reaction of two uncharged molecules in the gas. The first is a precursor for atomic layer or chemical vapour deposition, a fragment of one or the product of its earlier exchanges, and the other a co-reactant, etchant, by-product or radical that it may meet. Such reactions run where doses overlap, and are only analogues of those on a surface. The reaction was listed by rule, so the same pair may react faster in another way, and its molecules may never have been made. Each is taken as a monomer, though some, such as BH3 and many of Al's, dimerise. Formulas show which atoms are joined, and no multiple bonds.", "method": {"program": "PySCF 2.15.1, in Gaussian basis sets with density fitting. Elements beyond Kr have scalar-relativistic core potentials, and lighter ones no relativity.", "search": "The learned potential OrbMol-v2 searched each molecule's shapes, conformers and spins. It sought the path from random guesses with the bonds half made, and by drawing the free molecules together, and followed each saddle down on both sides. Isomers of one complex are taken to interconvert freely.", "structures": "The lowest few forms of each molecule and the lowest path's saddles were relaxed in ωB97X-D3(BJ), in def2-TZVP with def2-SVP on C and H. So were that path's intermediates, and the reactants' complex and the deepest one where the potential binds them by over 34 kJ/mol, in one whole spin. That functional also gave the harmonic vibrations (by finite differences), the dipoles, the Mayer bond orders and the Hirshfeld charges, whose free atoms are spherical, spin-restricted Hartree–Fock ones.", "energies": "Single points on those structures in def2-TZVPD, with no counterpoise correction. ωB97M-V is the main method, and each molecule has the spin that is lowest in it. Open shells are unrestricted, and so is a singlet saddle, pair's complex or molecule with a partly filled d shell, where ωB97X-D3(BJ) finds that lower. Those states were tested for stability only in that functional, from which the others start. The d⁰ molecules of Cr, Ru and Os were tested too, unless a doubt says otherwise, but are taken as open shells only where all four functionals prefer that by 8 kJ/mol or more, since exact exchange favours it. Other singlet molecules are restricted and untested. r²SCAN has no exact exchange, and usually puts barriers too low. Spin–orbit coupling is left out, but for the levels of free O, OH and halogen atoms, which are from separate first-order PBE0 runs in our DFT code.", "thermal_terms": "Ideal gases at 1 bar, of rigid rotors with unscaled harmonic vibrations, each in one conformer. The entropy of modes under about 100 cm⁻¹ is damped by Grimme's formula. All the methods share these terms.", "rates": "Transition-state theory from the free reactants over each saddle, with Eckart's tunnelling. That is in series with their meeting, as hard spheres 5 Å across, and with the products' parting, by detailed balance with such a meeting (or for a single product, with its falling apart at kT/h). They're forward rates, in the limit of high pressure, with any complex in a steady state. An error of 10 kJ/mol changes one eightfold at 300 °C. The shared entropies' error can be tenfold too, and isn't in the spread."}, "known_errors": ["Against measurements on small molecules, ωB97M-V missed three of our five marks. Its reaction enthalpies are off by 7 kJ/mol on average (8%) in 27 cases with no transition metal, which passed, and by 20 (24%) in 14 with one, which missed. Its 16 rates of abstraction are off threefold on average, which passed. Its 12 other rates are off twentyfold, and their changes between like cases by 106%, which missed. The worst are its only two of transition metals: Ti(NMe2)4 with NH3 is ten million times too slow, for no known reason, and Fe(CO)4 with H2, which changes spin, 20,000 times too fast. Its 20 activation energies are off by 7 kJ/mol (42%), which missed. In that order CCSD(T), which lacks that Ti case, is off by 6%, 16%, elevenfold, eightfold and 21%. Four more cases have no calculated rate. Nearly all the rates are of silanes and germanes, and none is of Mo, W, Ru, Rh or Ir, nor of an exchange between centres, a silylation, an addition to an oxo or a transfer of O.", "In 47 random cases with a rate, most of them small, a separate search from other random starts gave one over ten times higher in 1 (2%), by 300,000 times, and over ten times lower in 2.", "DFT refines only the potential's lowest saddle for a stage, unless that fails. "], "molecules": {"Ir(C2H4)(acac)": {"spin": "singlet", "charges_e": ["Ir +0.18"], "dipole_D": 2.6, "symmetry_number": 1}, "HCl": {"spin": "singlet", "reacting_bonds": ["Cl–H 1.28 Å, order 0.99"], "charges_e": ["Cl -0.13"], "dipole_D": 1.26, "symmetry_number": 1}, "IrH(C2H4)(acac)Cl": {"spin": "singlet", "reacting_bonds": ["Ir–Cl 2.29 Å, order 0.87", "Ir–H 1.52 Å, order 0.96"], "charges_e": ["Ir +0.29"], "dipole_D": 6.11, "symmetry_number": 1}}, "the_parted_bond_in_the_product": "Cl–H 2.88 Å, order 0.00", "reaction_enthalpy_at_298_K_kJ_mol": {"ωB97M-V": -196.3, "PW6B95-D3(BJ)": -190.8, "PBE0-D3(BJ)": -199.2, "r²SCAN-D4": -211.4, "range": "20.6 kJ/mol, 10% of their mean size", "signs": "agree"}, "of_which_zero_point_kJ_mol": 11.7, "reaction_entropy_at_298_K_J_mol_K": -147.6, "ωB97M-V_reaction_free_energy_at_1_bar_kJ_mol": {"100 °C": -141.1, "200 °C": -126.2, "300 °C": -111.3, "400 °C": -96.6}, "paths": [{"whole_spin": "singlet", "tries": 88, "path": "The lowest found. A lower one may exist.", "stages": [{"no_barrier": "On the potential the free reactants can fall together into the product with no barrier. ωB97X-D3(BJ) single points at 20 places on that approach, from +4 to -215 kJ/mol over those molecules in their lowest spins, show none over 4 kJ/mol, though one between two of them wouldn't show, and that functional and basis tend to bind more than ωB97M-V does."}], "lowest_complexes_found": [{"what": "the reactants' complex", "enthalpy_over_the_free_reactants_at_298_K_kJ_mol": {"ωB97M-V": -91.4, "PW6B95-D3(BJ)": -88.8, "PBE0-D3(BJ)": -94.3, "r²SCAN-D4": -96.3, "range": "7.5 kJ/mol, 8% of their mean size", "signs": "agree"}, "entropy_at_298_K_J_mol_K": -143.6, "parting": ["Cl–H 1.29 Å, order 0.93"], "forming": ["Ir–Cl 2.35 Å, order 0.49", "Ir–H 2.80 Å, order 0.00"], "charge_on_the_first_reactants_atoms_e": -0.23}]}], "rates": {"no_saddle": "The methods enter only by the reaction's free energy, so their agreement says nothing of the rate's error.", "°C": [100, 200, 300, 400], "log10_rate_constant_cm3_per_molecule_and_s": {"hard spheres": [-9.4, -9.4, -9.3, -9.3]}, "ωB97M-V_log10_chance_per_collision": [0.0, 0.0, 0.0, 0.0], "ωB97M-V_limited_at_300_°C_by": "the reactants' meeting, so this is only a ceiling, and the need to line up can make the real rate far lower"}, "doubts": ["A single product has to lose its energy in collisions, so at a reactor's low pressure the rate can be far lower, or the product may fall apart in another way."], "run_times": ["search over shapes, conformers and spins, with the learned potential OrbMol-v2, 3 runs (2 to 23 atoms): 10 to 161 s each on 4 vCPUs (AMD EPYC, Intel Xeon).", "ωB97X-D3(BJ) relaxations and vibrations, and single points in four functionals, in PySCF (21 atoms): 8,063 s on 8 vCPUs (AMD EPYC).", "ωB97X-D3(BJ) relaxations and vibrations, and single points in four functionals, in PySCF (2 atoms): 8 s on 4 vCPUs (AMD EPYC).", "ωB97X-D3(BJ) relaxations and vibrations, and single points in four functionals, in PySCF (23 atoms): 2,124 s on 16 vCPUs (Intel Xeon).", "search for a reaction's path, with the learned potential OrbMol-v2 (23 atoms): 707 s on 16 vCPUs (AMD EPYC).", "ωB97X-D3(BJ) single points along a path, in PySCF (23 atoms): 687 s on 16 vCPUs (AMD EPYC).", "ωB97X-D3(BJ) relaxation of a complex, its vibrations, and single points in four functionals, in PySCF (23 atoms): 1,796 s on 16 vCPUs (AMD EPYC)."]}